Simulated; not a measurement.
{"series": "Thermal ALD from MoOCl4 and NH3", "what_changes": "the film or its face", "about": "These values are gathered from the members' own records, and the series may have further members that aren't given here. A pair of members is compared in the methods that have both. The methods disagree on it if two put it in opposite orders, each by more than any stated margin, and it's otherwise too close to tell if one is within that margin. Signs are counted likewise. A percentage is null where the mean size is within the margin. Agreement between methods doesn't show that they're right.", "quantities": [{"quantity": "the width of the film's window of self-limited growth up to 400 °C, in K (25 for each temperature in it)", "methods_and_checks": ["Our own mean-field simulations of thermal ALD on one face of the film, every 25 °C from 50 to 650 °C, with rate constants from plane-wave DFT: rev-vdW-DF2's structures and vibrations, and each functional's single points. Doses are 10 Pa of the precursor for 2 s and 100 Pa of each co-reactant for 10 s. optB88-vdW is close kin to rev-vdW-DF2, and RPBE has no dispersion, which can give a molecule a false barrier to landing. The model has only the film's own surface and buries free carbon only where a quantity says so, so it can miss the decomposition that ends a real window. It assumes that by-products never return, so that an uphill cycle can run, that a dose of Si or B limits itself, and that just one layer of a compound film can react in a cycle, and mixes freely. It also assumes that H and a co-reactant's own species don't crowd the precursor's, though in DFT's layers they do. Many windows rest on that, so a note gives rev-vdW-DF2's value with shared crowding where it differs. Each cycle has its own list of steps, whose choice can change a carbon-bearing precursor's growth hundreds of times, and decide whether there is any. A full layer can jam, since a step's products need their whole size in it, which can give a false lack of growth. Growth can be very sensitive to those sizes: making one residue 7% smaller cut one cycle's a hundredfold, and giving fragments that differ only in H their own sizes, in place of one, moved some onsets by over 200 K, in several functionals alike. Growth counts as the film's where it's near its composition, the precursor doesn't go on depositing with its residues, and no one foreign solid stays favoured, with over one atom a nm² of its foreign elements on the face, through all the doses (in unlimited growth, the precursor's) of the last cycle, or of most of the last ones where they swing. One usually is after some dose, so a real film may be impure. Growth doesn't count as self-limited where a longer dose of the precursor, or of a co-reactant with Al or Zn, was found to raise the deposit steeply, to several layers. All four functionals put every checked deposition from a halide, a carbonyl or RuO4 too far uphill, by about half of its enthalpy's mean size, so a lack of growth, or etching, may be false even where they agree. This model missed our pass mark against published processes (70% of each outcome right, and temperatures within 50 K, better than guessing their median and 75% in order). So did an earlier version, whose cases guided its changes. It ran at its own doses, on flat faces, and is fitted to no case, but wasn't built blind to any. Growth counted, self-limited or not, at any temperature that the paper tried, unless one foreign solid stayed favoured. The figures are rev-vdW-DF2's. Its new cases are too few for a pass. Of 6 processes that grew the metal, it grew it in 3, but all of those are just old cases with one more dose. In 6 that grew an oxide or a nitride, it grew no metal, but nothing else either. For 7 precursors, its temperatures of decomposition were a mean 219 K from the published ones (42% of the absolute temperature; +162 K with its sign), or 120 K (23%; +40 K) if their carbon can become graphite, against 85 K for guessing their median. Many of the published ones are only upper bounds, and one is disputed. On the old cases, which are no test of the changes, it grew the metal in 19 of the 24 that did (RPBE in 4, and rev-vdW-DF2 in 2 if every adsorbate crowds every other), and wrongly in 3 of the 11 that didn't. It was off by 78 K (16%; +58 K) in 18 lowest reported temperatures of growth, against 47 K for guessing, and by 267 K (50%; +255 K) in 8 of decomposition, or 126 K (24%; +37 K) with graphite, against 86 K. Temperatures outside 50 to 650 °C count as those ends, and without graphite 9 of the 15 precursors didn't decompose below 650 °C. Most of the processes that grew the metal burn the ligands of Ru, Rh or Ir, and none confirms the model's growth from a chloride, or of a silicide or an aluminide. The model also missed our pass mark on published processes for Co, Cu, Ni, Pt, W and four nitrides, with no silicide or aluminide among them. They were listed beforehand, but the model was then changed after runs on closely related cycles, and a few weren't calculated. In rev-vdW-DF2 it grew the metal in 13 of 15 that did (7 if every adsorbate crowds every other, and 4 in RPBE), though two of those were only a Cu precursor's own decomposition. The count stayed at 13 until more of nitrogen's steps were added, which made it 14, but that came after these results had been seen, so the gain is no test. It grew the metal in just 2 of 12 more that had been set aside as poorer tests. It grew a conducting nitride in 2 of 10 that did, and only from 450 °C. Of 28 that gave an oxide, another nitride or nothing, it wrongly grew the conductor in 11 (4 with that crowding), and nothing in 14. With O₂ or O₃ as the only co-reactant, all 12 processes of Co, Cu, Ni and W really gave oxides, but it gave the metal in 7. It was off by a mean 122 K (23% of the absolute temperature; +89 K with its sign) in 11 lowest reported temperatures of growth, most of all on the nitrides, against 79 K for guessing their median. In 11 temperatures of decomposition, many only bounds and none on Cu or Ni, it was off by 264 K (51%; +264 K), or 135 K (26%; +84 K) with graphite, against 66 K. Those figures count as 650 °C the 2 that didn't grow below that, and the 7 that didn't decompose (1 with graphite)."], "members": [{"member": "Mo(110)", "note": "Near or below the simulated amounts of O*, DFT's layers rebuild the face or react, so their saturation is unsure, and a real face may go on reacting.", "rev-vdW-DF2": 0.0, "r²SCAN+rVV10": 0.0, "optB88-vdW": 0.0, "RPBE": 0.0}, {"member": "Mo(111)", "note": "Near or below the simulated amounts of N*, DFT's layers rebuild the face or react, so their saturation is unsure, and a real face may go on reacting.", "rev-vdW-DF2": 0.0, "r²SCAN+rVV10": 0.0, "optB88-vdW": 0.0, "RPBE": 0.0}, {"member": "Mo(321)", "note": "In the model all sites are alike, and each fragment and top has the best place that was found, so on this face every site can act as the step's edge, and the terraces have no paths of their own. Up to 400 °C the film is etched as MoOCl3 in only some functionals (225 to 400 °C in RPBE), so that may be their error. Up to 400 °C the film is etched as MoO2Cl2 in only some functionals (200 °C in RPBE), so that may be their error. Near or below the simulated amounts of N* and O*, DFT's layers rebuild the face or react, so their saturation is unsure, and a real face may go on reacting.", "rev-vdW-DF2": 0.0, "r²SCAN+rVV10": 0.0, "optB88-vdW": 0.0, "RPBE": 0.0}, {"member": "β-Mo₂N(001)", "note": "On a nitride the model has only some of the states through which a real cycle may run, and the metal has to lose its halogens and organic ligands before it joins the film. That can decide the outcome, so a lack of growth may be false. Up to 400 °C the film is etched as MoOCl3 in only some functionals (400 °C in r²SCAN+rVV10), so that may be their error. Near or below the simulated amounts of N*, DFT's layers rebuild the face or react, so their saturation is unsure, and a real face may go on reacting.", "rev-vdW-DF2": 0.0, "r²SCAN+rVV10": 0.0, "optB88-vdW": 0.0, "RPBE": 0.0}], "agreement": {"margin": 25.0, "all methods but RPBE": {"on_each_member's_sign": {"agree": 0, "disagree": 0, "too_close_to_tell": 4}, "on_each_pair's_order": {"agree": 0, "disagree": 0, "too_close_to_tell": 6}}, "all methods": {"on_each_member's_sign": {"agree": 0, "disagree": 0, "too_close_to_tell": 4}, "on_each_pair's_order": {"agree": 0, "disagree": 0, "too_close_to_tell": 6}}, "r²SCAN+rVV10 against rev-vdW-DF2": {"on_each_member's_sign": {"agree": 0, "disagree": 0, "too_close_to_tell": 4}, "on_each_pair's_order": {"agree": 0, "disagree": 0, "too_close_to_tell": 6}, "mean_difference": 0.0, "mean_absolute_difference_as_percent_of_the_mean_size": null, "mean_absolute_difference_in_changes_between_members_as_percent_of_their_mean_size": null}, "optB88-vdW against rev-vdW-DF2": {"on_each_member's_sign": {"agree": 0, "disagree": 0, "too_close_to_tell": 4}, "on_each_pair's_order": {"agree": 0, "disagree": 0, "too_close_to_tell": 6}, "mean_difference": 0.0, "mean_absolute_difference_as_percent_of_the_mean_size": null, "mean_absolute_difference_in_changes_between_members_as_percent_of_their_mean_size": null}, "RPBE against rev-vdW-DF2": {"on_each_member's_sign": {"agree": 0, "disagree": 0, "too_close_to_tell": 4}, "on_each_pair's_order": {"agree": 0, "disagree": 0, "too_close_to_tell": 6}, "mean_difference": 0.0, "mean_absolute_difference_as_percent_of_the_mean_size": null, "mean_absolute_difference_in_changes_between_members_as_percent_of_their_mean_size": null}}}]}